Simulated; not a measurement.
{"series": "Core-level shifts of the host's atoms around a guest on a site of C next to O on a site of C in diamond", "what_changes": "the guest and the charge, and with them at times the shape or the kind of site", "about": "These values are gathered from the members' own records, and the series may have further members that aren't given here. A pair of members is compared in the methods that have both. The methods disagree on it if two put it in opposite orders, each by more than any stated margin, and it's otherwise too close to tell if one is within that margin. Signs are counted likewise. A percentage is null where the mean size is within the margin. Agreement between methods doesn't show that they're right.", "quantities": [{"quantity": "the C 1s shift of the defect's own C, or else of the one whose bonds it changes most, or if our count of bonds finds none, of the one within 5.5 Å that has the largest initial-state shift, against its own site in the perfect crystal (or, if it's on none, the mean of the sites), in eV", "methods_and_checks": ["Each is a ΔSCF shift in VASP, with a whole core hole, on r²SCAN's structure in a cell of 216 sites, and is positive for a higher binding energy. A small v is a vacancy. This method missed its lab check: r²SCAN's shifts of hosts' atoms were a mean 56% off those measured for the same bonds at surfaces, at interfaces and in films, mostly too large at charged defects and too small at neutral ones, and its shifts of guests were 89% off. That of Si–H in silicon had the wrong sign, and no metal's line was checked. With one k-point, atoms that should be alike beside a deep defect in silicon can differ in their places and shifts, and the most shifted of them is the one given. This host has shown the same error."], "members": [{"member": "Al_C–O_C(-1)", "note": "The C is on or near a site of its own, 2.2 Å from the nearest part of the defect, and has 3 C at 1.48 to 1.55 Å and 1 Al at 2.23 Å.", "r²SCAN": -3.67, "HSE06": -3.76, "PBEsol": -3.52}, {"member": "As_C–O_C(+1)", "note": "The C is on or near a site of its own, 1.4 Å from the nearest part of the defect, and has 1 O at 1.42 Å and 3 C at 1.49 to 1.59 Å.", "r²SCAN": 2.75, "HSE06": 2.85, "PBEsol": 2.65}, {"member": "B_C–O_C(+1)", "note": "The C is on or near a site of its own, 1.6 Å from the nearest part of the defect, and has 3 C at 1.51 to 1.52 Å and 1 O at 1.63 Å. With the hole the far atoms feel only part of the charge that they do of a hole in the perfect crystal (51% in r²SCAN). So some charge may have fallen towards that hole, or another final state may lie close by, and this shift is less sure.", "r²SCAN": 2.72, "HSE06": 3.08}, {"member": "Be_C–O_C(-2)", "note": "The C is on or near a site of its own, 1.6 Å from the nearest part of the defect, and has 3 C at 1.50 to 1.51 Å and 1 Be at 1.65 Å.", "r²SCAN": -4.0, "HSE06": -4.07, "PBEsol": -3.9}, {"member": "Be_C–O_C(0)", "note": "The C is on or near a site of its own, 1.6 Å from the nearest part of the defect, and has 3 C at 1.51 to 1.52 Å and 1 Be at 1.63 Å. Another C's initial-state shift in r²SCAN is the other way, +2.32 eV against this one's -2.69.", "r²SCAN": -2.56, "HSE06": -2.61, "PBEsol": -2.46}, {"member": "Ge_C–O_C(-2)", "note": "The C is on or near a site of its own, 1.3 Å from the nearest part of the defect, and has 1 O at 1.28 Å, 2 C at 1.46 Å and 1 Ge at 1.93 Å. The O has left its site for the middle of a C–C bond, and the other guest has moved towards the emptied site, so the pair's name fits poorly.", "r²SCAN": -2.93, "HSE06": -3.06, "PBEsol": -2.88}, {"member": "Ge_C–O_C(0)", "note": "The C is on or near a site of its own, 2.2 Å from the nearest part of the defect, and has 3 C at 1.48 to 1.57 Å and 1 Ge at 2.27 Å. Another C's initial-state shift in r²SCAN is the other way, +1.90 eV against this one's -2.12.", "r²SCAN": -2.55, "HSE06": -2.62, "PBEsol": -2.4}, {"member": "Mg_C–O_C(-2)", "note": "The C is on or near a site of its own, 1.8 Å from the nearest part of the defect, and has 3 C at 1.47 to 1.49 Å and 1 Mg at 1.85 Å.", "r²SCAN": -4.75, "HSE06": -4.88, "PBEsol": -4.62}, {"member": "N_C–O_C(+1)", "note": "The C is on or near a site of its own, 1.5 Å from the nearest part of the defect, and has 1 O at 1.51 Å and 3 C at 1.51 to 1.54 Å.", "r²SCAN": 2.74, "HSE06": 2.9, "PBEsol": 2.63}, {"member": "N_C–O_C(-1)", "note": "The C is on or near a site of its own, 1.4 Å from the nearest part of the defect, and has 1 O at 1.37 Å and 3 C at 1.51 to 1.58 Å. Another C's initial-state shift in r²SCAN is the other way, -4.56 eV against this one's +0.45.", "r²SCAN": 0.51, "HSE06": 0.51, "PBEsol": 0.42}, {"member": "O_C–O_C(+2)", "note": "The C is on or near a site of its own, 1.5 Å from the nearest part of the defect, and has 3 C at 1.51 to 1.53 Å and 1 O at 1.53 Å.", "r²SCAN": 3.44, "HSE06": 3.6, "PBEsol": 3.35}, {"member": "O_C–O_C(-2)", "note": "The C is on or near a site of its own, 1.4 Å from the nearest part of the defect, and has 1 O at 1.36 Å and 3 C at 1.51 to 1.58 Å.", "r²SCAN": -0.18, "HSE06": -0.21, "PBEsol": -0.25}], "agreement": {"margin": 0.1, "all methods": {"on_each_member's_sign": {"agree": 12, "disagree": 0}, "on_each_pair's_order": {"agree": 62, "disagree": 0, "too_close_to_tell": 4}}, "HSE06 against r²SCAN": {"on_each_member's_sign": {"agree": 12, "disagree": 0}, "on_each_pair's_order": {"agree": 62, "disagree": 0, "too_close_to_tell": 4}, "mean_difference": 0.0175, "mean_absolute_difference_as_percent_of_the_mean_size": 4.1, "mean_absolute_difference_in_changes_between_members_as_percent_of_their_mean_size": 4.6}, "PBEsol against r²SCAN": {"on_each_member's_sign": {"agree": 11, "disagree": 0}, "on_each_pair's_order": {"agree": 53, "disagree": 0, "too_close_to_tell": 2}, "mean_difference": 0.02, "mean_absolute_difference_as_percent_of_the_mean_size": 3.8, "mean_absolute_difference_in_changes_between_members_as_percent_of_their_mean_size": 3.6}}}]}